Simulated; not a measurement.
{"material": "P2₁3 RuGe(110) on P2₁2₁2₁ Ag₂GeO₃(001)", "family": "junctions of semiconductors and insulators", "design": {"substrate": "Ag2GeO3", "film": "RuGe", "fit": 1}, "method": "One abrupt interface between two stoichiometric slabs in vacuum, at 0 K, with the film strained to the substrate. Indices are on the axes of each space group's standard setting. Each crystal was relaxed beforehand in r²SCAN+rVV10 in VASP. The learned potential PET-MAD ranked its faces and endings, and with D3 chose the arrangement, and but for magnetic metals and some other magnets set the film's thinning and inner displacements and each slab's far face, which DFT holds as they are. r²SCAN+rVV10 in our DFT code (PAW, 480 eV, dipole correction) relaxed up to 6 Å on each side of the interface, and the same atoms of each slab alone, for up to three pairs of endings. The values are those of the pair with the highest work of separation less the cost of its two cuts, which is the potential's less what the bare slabs gain in DFT. Band edges are those of the unstrained bulk crystals in HSE06, plus any spin–orbit shift from r²SCAN in VASP, lined up by the atoms' potentials in each slab's middle, and followed to the interface along any field there.", "check_against_measurements": {"summary": "The valence offsets were compared with published measurements on 103 pairs, whatever face was measured, and the conduction offsets on 40, many of them derived from measured gaps. They were 0.91 and 0.93 eV off (root mean square). Half of the valence offsets were within 0.38 eV, but 19 missed by over 1 eV, and the worst by 3.9 eV. Sorted afterwards, those with a face that is said to be made neutral by a partly filled plane, or with a warning of a field, did no better than predicting no change, and those with a gap of over 6 eV were about 1.2 eV off. The work and the dipole are unchecked. About a fifth of the library was added after this comparison: most of its magnets, ordered alloys and semimetals, every crystal of over 24 atoms, and those with Pr, Nd or a noble gas.", "properties": {"valence offset": {"bar": "missed, with a mean error in a change of 0.92 eV, against a bar of 0.35 and 1.76 for predicting no change", "least_change_taken_as_resolved": "0.95 eV"}, "conduction offset": {"bar": "missed, with a mean error in a change of 0.70 eV, against a bar of 0.35 and 1.42 for predicting no change", "least_change_taken_as_resolved": "0.95 eV"}}}, "warnings": ["Nothing tests how far the two crystals would react in time, or whether this interface could be grown. Other faces, endings or oxygen contents can give very different values."], "caution": "Some of these results are doubtful; see the notes after them.", "substrate": {"formula": "Ag2GeO3", "space_group": "P2_12_12_1", "lattice_lengths_A": [4.652, 6.931, 10.489], "face": "(001)", "cells_in_the_ending": 1, "outer_planes_before_relaxing": "AgO, Ag at 1.1 Å, GeO₂ at 1.8 Å, GeO₂ at 2.9 Å", "on_the_relaxed_bare_face": "each element's outermost atom lies at a depth of 0.0 Å for O, 0.6 Å for Ag and 1.5 Å for Ge", "hse06_gap_eV": 1.24, "r2scan_rvv10_gap_without_spin_orbit_coupling_eV": 0.4, "spin_orbit_coupling_included": true, "bare_ionisation_energy_eV": 7.03, "bare_electron_affinity_eV": 5.79}, "film": {"formula": "RuGe", "space_group": "P2_13", "lattice_lengths_A": [4.843, 4.843, 4.843], "face": "(110)", "cells_in_the_ending": 1, "outer_planes_before_relaxing": "Ge, RuGe at 0.6 Å, Ru₂ at 1.4 Å, RuGe at 2.3 Å", "on_the_relaxed_bare_face": "each element's outermost atom lies at a depth of 0.0 Å for Ge and 0.7 Å for Ru", "note": "The lattice lengths are the unstrained crystal's, and the bare levels the strained film's.", "hse06_gap_eV": 0.55, "r2scan_rvv10_gap_without_spin_orbit_coupling_eV": 0.19, "spin_orbit_coupling_included": true, "bare_ionisation_energy_eV": 5.36, "bare_electron_affinity_eV": 4.81}, "fit": "1 cell of RuGe(110) on 1 of Ag₂GeO₃(001), with [001] along [100], in 32.2 Å² and 116 atoms; the film is strained by +1.2% and −4.0% in the plane and +1.7% along its normal", "values": {"valence_offset_eV": 0.7, "conduction_offset_eV": 0.01, "work_of_separation_J_per_m2": 2.03, "shortest_distance_across_A": 1.83, "interface_dipole_eV": -0.98, "alignment": "between types I and II, as the two conduction edges are nearly level"}, "standard_errors": {}, "definitions": {"valence_offset_eV": "The film's valence edge less the substrate's.", "conduction_offset_eV": "The film's conduction edge less the substrate's.", "work_of_separation_J_per_m2": "The energy to part the interface into two relaxed slabs, with the film still strained.", "shortest_distance_across_A": "The shortest distance between an atom of the substrate and one of the film.", "interface_dipole_eV": "How far joining raises the film's levels against the substrate's, from where a common vacuum level puts them."}, "search": ["the learned potential PET-MAD, with D3's dispersion, relaxed 32 placings, and has a work of separation of 2.05 J/m² for this one", "Ag₂GeO₃ ends, before relaxing and in one cell of its face, in AgO, Ag at 1.1 Å, GeO₂ at 1.8 Å, GeO₂ at 2.9 Å", "RuGe ends, before relaxing and in one cell of its face, in Ge, RuGe at 0.6 Å, Ru₂ at 1.4 Å, RuGe at 2.3 Å", "RuGe is chiral, and the search may have laid it in either hand"], "other_endings": [], "bonding": "shortest distance across 1.83 Å (Ge–O, the film's atom first); contacts within 1.17 times their covalent radii and 0.7 Å of both atoms' shortest: Ge–O 3.1 per nm² at 1.83 Å, Ge–Ag 9.3 per nm² at 2.57–2.86 Å, Ru–Ag 12.4 per nm² at 2.81–3.13 Å", "structure": {"cell_A": [[4.652, 0.0, 0.0], [0.0, 6.931, 0.0], [0.0, 0.0, 64.0]], "symbols": "Ag O Ag Ge O O O O Ge Ag O Ag Ag O Ag Ge O O O O Ge Ag O Ag Ag O Ag Ge O O O O Ge Ag O Ag Ag O Ag Ge O O O O Ge Ag O Ag Ag O Ag Ge O O O O Ge Ag O Ag Ge Ru Ge Ru Ru Ru Ge Ge Ge Ru Ge Ru Ru Ru Ge Ge Ge Ru Ge Ru Ru Ru Ge Ge Ge Ru Ge Ru Ru Ru Ge Ge Ge Ru Ge Ru Ru Ru Ge Ge Ge Ru Ge Ru Ru Ru Ge Ge Ge Ru Ge Ru Ru Ru Ge Ge", "substrate_atoms": 60, "positions_from_the_learned_potential_A": [[2.29, 1.2, 7.48], [1.12, 6.43, 6.85], [4.61, 2.59, 8.24], [0.32, 6.1, 8.3], [3.81, 4.72, 8.34], [4.15, 0.56, 8.96], [2.0, 2.81, 9.24], [1.41, 5.65, 9.68], [2.62, 4.37, 9.64], [2.79, 0.8, 10.53], [3.32, 4.38, 11.26], [0.12, 2.71, 11.47], [4.64, 6.12, 11.91], [1.4, 0.98, 12.13], [1.9, 4.35, 13.03], [2.22, 0.9, 13.67], [3.37, 2.28, 13.71], [3.01, 6.32, 13.93], [0.69, 4.08, 14.76], [1.04, 1.19, 14.98], [4.55, 2.56, 15.02], [4.23, 6.05, 15.66], [3.72, 2.49, 16.56], [2.24, 4.2, 16.71], [2.41, 0.74, 17.22], [0.93, 5.96, 17.37], [0.42, 2.58, 18.27], [0.11, 6.03, 18.92], [3.61, 4.65, 18.95], [3.96, 0.61, 19.17], [1.64, 2.85, 20.0], [1.29, 5.74, 20.23], [2.43, 4.37, 20.26], [2.75, 0.88, 20.9], [3.25, 4.44, 21.81], [0.09, 2.73, 21.96], [4.56, 6.19, 22.46], [1.4, 0.98, 22.61], [1.9, 4.35, 23.52], [2.22, 0.9, 24.16], [3.37, 2.28, 24.19], [3.01, 6.32, 24.42], [0.69, 4.08, 25.24], [1.04, 1.19, 25.47], [4.55, 2.56, 25.5], [4.23, 6.05, 26.15], [3.74, 2.48, 27.05], [2.24, 4.19, 27.2], [2.43, 0.72, 27.71], [0.92, 5.97, 27.86], [0.42, 2.54, 28.8], [0.12, 6.05, 29.41], [3.64, 4.64, 29.36], [3.93, 0.59, 29.7], [1.67, 2.86, 30.56], [1.36, 5.77, 30.67], [2.48, 4.39, 30.68], [2.68, 0.96, 31.57], [3.55, 4.44, 32.06], [0.46, 2.5, 32.54], [1.88, 5.75, 57.15], [4.24, 6.44, 56.52], [0.88, 1.59, 56.56], [3.17, 2.02, 55.72], [0.91, 3.91, 55.69], [1.95, 6.51, 54.77], [3.3, 4.44, 55.11], [4.17, 0.36, 54.22], [1.8, 2.22, 53.73], [4.22, 3.04, 53.14], [0.96, 5.01, 53.11], [3.16, 5.63, 52.24], [0.85, 0.47, 52.21], [1.92, 3.07, 51.35], [3.3, 1.09, 51.4], [4.13, 3.91, 50.79], [1.8, 5.68, 50.23], [4.24, 6.52, 49.66], [0.97, 1.57, 49.62], [3.16, 2.19, 48.78], [0.84, 3.94, 48.76], [1.92, 6.54, 47.87], [3.3, 4.55, 47.92], [4.13, 0.45, 47.31], [1.8, 2.22, 46.75], [4.24, 3.05, 46.18], [0.97, 5.04, 46.14], [3.16, 5.65, 45.3], [0.84, 0.48, 45.28], [1.92, 3.07, 44.39], [3.3, 1.09, 44.44], [4.13, 3.91, 43.83], [1.8, 5.68, 43.27], [4.24, 6.52, 42.7], [0.97, 1.57, 42.66], [3.16, 2.19, 41.82], [0.84, 3.94, 41.8], [1.92, 6.54, 40.91], [3.3, 4.55, 40.96], [4.13, 0.45, 40.34], [1.8, 2.22, 39.78], [4.24, 3.05, 39.22], [0.97, 5.04, 39.18], [3.18, 5.65, 38.36], [0.83, 0.49, 38.34], [1.9, 3.08, 37.41], [3.28, 1.11, 37.48], [4.11, 3.91, 36.83], [1.84, 5.77, 36.36], [4.28, 6.58, 35.81], [0.96, 1.72, 35.51], [3.23, 2.2, 34.81], [0.81, 4.14, 34.84], [1.9, 6.66, 34.06], [3.13, 4.5, 33.87], [4.24, 0.21, 33.42]], "relaxed_positions_A": [[2.29, 1.2, 7.48], [1.12, 6.43, 6.85], [4.61, 2.59, 8.24], [0.32, 6.1, 8.3], [3.81, 4.72, 8.34], [4.15, 0.56, 8.96], [2.0, 2.81, 9.24], [1.41, 5.65, 9.68], [2.62, 4.37, 9.64], [2.79, 0.8, 10.53], [3.32, 4.38, 11.26], [0.12, 2.71, 11.47], [4.64, 6.12, 11.91], [1.4, 0.98, 12.13], [1.9, 4.35, 13.03], [2.22, 0.9, 13.67], [3.37, 2.28, 13.71], [3.01, 6.32, 13.93], [0.69, 4.08, 14.76], [1.04, 1.19, 14.98], [4.55, 2.56, 15.02], [4.23, 6.05, 15.66], [3.72, 2.49, 16.56], [2.24, 4.2, 16.71], [2.41, 0.74, 17.22], [0.93, 5.96, 17.37], [0.42, 2.58, 18.27], [0.11, 6.03, 18.92], [3.61, 4.65, 18.95], [3.96, 0.61, 19.17], [1.64, 2.85, 20.0], [1.29, 5.74, 20.23], [2.43, 4.37, 20.26], [2.75, 0.88, 20.9], [3.25, 4.44, 21.81], [0.09, 2.73, 21.96], [4.56, 6.19, 22.46], [1.4, 0.98, 22.61], [1.9, 4.35, 23.52], [2.22, 0.9, 24.16], [3.37, 2.28, 24.19], [3.01, 6.32, 24.42], [0.69, 4.08, 25.24], [1.04, 1.19, 25.47], [4.55, 2.56, 25.5], [4.23, 6.05, 26.15], [3.74, 2.48, 27.05], [2.22, 4.17, 27.18], [2.42, 0.71, 27.71], [0.92, 5.93, 27.86], [0.42, 2.48, 28.81], [0.09, 5.98, 29.4], [3.61, 4.58, 29.35], [3.89, 0.53, 29.68], [1.66, 2.77, 30.59], [1.3, 5.68, 30.67], [2.43, 4.32, 30.65], [2.88, 0.97, 31.62], [3.46, 4.37, 32.07], [0.64, 2.59, 32.77], [1.95, 6.21, 57.26], [4.32, 6.9, 56.63], [0.96, 2.05, 56.67], [3.24, 2.48, 55.83], [0.99, 4.37, 55.8], [2.02, 6.97, 54.88], [3.38, 4.9, 55.22], [4.24, 0.82, 54.32], [1.87, 2.68, 53.84], [4.29, 3.5, 53.25], [1.03, 5.47, 53.22], [3.23, 6.09, 52.35], [0.93, 0.93, 52.32], [1.99, 3.53, 51.46], [3.37, 1.55, 51.51], [4.2, 4.37, 50.9], [1.87, 6.14, 50.34], [4.32, 6.98, 49.77], [1.05, 2.03, 49.73], [3.24, 2.64, 48.89], [0.91, 4.4, 48.87], [1.99, 7.0, 47.98], [3.37, 5.01, 48.03], [4.2, 0.91, 47.41], [1.87, 2.67, 46.85], [4.32, 3.51, 46.29], [1.05, 5.49, 46.25], [3.24, 6.11, 45.4], [0.91, 0.93, 45.39], [1.99, 3.53, 44.5], [3.37, 1.55, 44.55], [4.2, 4.37, 43.93], [1.87, 6.14, 43.37], [4.32, 6.98, 42.81], [1.05, 2.03, 42.76], [3.24, 2.64, 41.92], [0.91, 4.4, 41.9], [1.99, 7.0, 41.02], [3.37, 5.01, 41.06], [4.2, 0.91, 40.45], [1.87, 2.67, 39.89], [4.32, 3.51, 39.33], [1.05, 5.49, 39.28], [3.25, 6.11, 38.49], [0.92, 0.96, 38.46], [1.96, 3.57, 37.54], [3.35, 1.58, 37.59], [4.18, 4.4, 36.92], [1.94, 6.2, 36.45], [4.39, 7.05, 35.98], [1.0, 2.17, 35.57], [3.28, 2.68, 35.07], [0.8, 4.58, 34.9], [2.07, 7.13, 34.2], [3.11, 4.8, 33.82], [4.44, 0.17, 33.49]], "largest_force_eV_per_A": 0.075}, "notes_on_the_results": {"warnings": ["Alone, the slab of RuGe has states deep in its gap, as a face that isn't fully reconstructed does. Its bare levels, the dipole and the work may therefore be far from a real surface's, and so may the line-up where the crystals hardly bond."]}, "run_times": ["structure search with the learned potential PET-MAD and D3 (116 atoms): 251 s on 16 vCPUs (AMD EPYC).", "r²SCAN+rVV10 potentials and edges of a bulk crystal in our DFT code, 2 runs (8 to 24 atoms): 8 to 10 s each on 16 vCPUs (AMD EPYC).", "HSE06 band edges of a bulk crystal in our DFT code (24 atoms): 21 s on 60 vCPUs (AMD EPYC).", "HSE06 band edges of a bulk crystal in our DFT code (8 atoms): 30 s on 16 vCPUs (Intel Xeon).", "r²SCAN+rVV10 relaxation of a slab in our DFT code, 3 runs (56 to 116 atoms): 62 to 1,193 s each on 16 vCPUs (Intel Xeon).", "r²SCAN+rVV10 single point of a slab in our DFT code, 3 runs (56 to 116 atoms): 65 to 558 s each on 16 vCPUs (Intel Xeon)."]}